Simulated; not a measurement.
{"material": "P6₃mc CdSe(11-20) on R-3m RbSmO₂(10-14)", "family": "junctions of semiconductors and insulators", "design": {"substrate": "RbSmO2", "film": "CdSe", "fit": 1}, "method": "One abrupt interface between two stoichiometric slabs in vacuum, at 0 K, with the film strained to the substrate. Each crystal was relaxed beforehand in r²SCAN+rVV10 in VASP. The learned potential PET-MAD ranked its faces and endings, and with D3 chose the arrangement, and but for a ferromagnet set the film's thinning and inner displacements and each slab's far face, which DFT holds as they are. r²SCAN+rVV10 in our DFT code (PAW, 480 eV, dipole correction) relaxed up to 6 Å on each side of the interface, and the same atoms of each slab alone, for up to three pairs of endings. The values are those of the pair with the highest work of separation less what its two cuts cost in the potential. Band edges are those of the unstrained bulk crystals in HSE06, plus any spin–orbit shift from r²SCAN in VASP, lined up by the atoms' potentials in each slab's middle, and followed to the interface along any field there.", "check_against_measurements": {"summary": "The valence offsets were compared with published measurements on 103 pairs, whatever face was measured, and the conduction offsets on 40, many of them derived from measured gaps. They were 0.91 and 0.93 eV off (root mean square). Half of the valence offsets were within 0.38 eV, but 19 missed by over 1 eV, and the worst by 3.9 eV. Sorted afterwards, those with a face that is said to be made neutral by a partly filled plane, or with a warning of a field, did no better than predicting no change, and those with a gap of over 6 eV were about 1.2 eV off. The work and the dipole are unchecked. About a fifth of the library was added after this comparison: most of its magnets, ordered alloys and semimetals, every crystal of over 24 atoms, and those with Pr, Nd or a noble gas.", "properties": {"valence offset": {"bar": "missed, with a mean error in a change of 0.92 eV, against a bar of 0.35 and 1.76 for predicting no change", "least_change_taken_as_resolved": "0.95 eV"}, "conduction offset": {"bar": "missed, with a mean error in a change of 0.70 eV, against a bar of 0.35 and 1.42 for predicting no change", "least_change_taken_as_resolved": "0.95 eV"}}}, "known_limit": "Where our DFT code holds a lanthanide's 4f shell in the core, it uses pslibrary's PAW files with an added f projector. That projector was set by agreement with VASP, so a repeat in VASP isn't wholly independent.", "warnings": ["The 4f electrons of Sm are held in the core, as for a trivalent atom.", "Nothing tests whether the two crystals would react, or whether this interface could be grown. Other faces, endings or oxygen contents can give very different values."], "substrate": {"formula": "RbSmO2", "space_group": "R-3m", "lattice_lengths_A": [3.572, 3.572, 19.51], "face": "(10-14)", "cells_in_the_ending": 1, "outer_planes_before_relaxing": "RbSmO, O at 0.5 Å, RbSmO at 2.8 Å", "hse06_gap_eV": 4.88, "spin_orbit_coupling_included": true, "bare_ionisation_energy_eV": 4.72, "bare_electron_affinity_eV": -0.17}, "film": {"formula": "CdSe", "space_group": "P6_3mc", "lattice_lengths_A": [4.328, 4.328, 7.049], "face": "(11-20)", "cells_in_the_ending": 1, "outer_planes_before_relaxing": "Cd₂Se₂, Cd₂Se₂ at 2.2 Å", "hse06_gap_eV": 1.46, "spin_orbit_coupling_included": true, "bare_ionisation_energy_eV": 6.18, "bare_electron_affinity_eV": 4.72}, "fit": "1 cell of CdSe(11-20) on 2 of RbSmO₂(10-14), with [0001] along [1-210], in 55.0 Å² and 100 atoms; the film is strained by +2.7% and +1.4% in the plane and −2.0% along its normal", "values": {"valence_offset_eV": 0.16, "conduction_offset_eV": -3.27, "work_of_separation_J_per_m2": 0.57, "shortest_distance_across_A": 2.18, "interface_dipole_eV": 1.62, "alignment": "straddling (type I), with the lower conduction edge in CdSe and the higher valence edge in CdSe"}, "standard_errors": {}, "definitions": {"valence_offset_eV": "The film's valence edge less the substrate's.", "conduction_offset_eV": "The film's conduction edge less the substrate's.", "work_of_separation_J_per_m2": "The energy to part the interface into two relaxed slabs, with the film still strained.", "shortest_distance_across_A": "The shortest distance between an atom of the substrate and one of the film.", "interface_dipole_eV": "How far joining raises the film's levels against the substrate's, from where a common vacuum level puts them."}, "search": ["the learned potential PET-MAD, with D3's dispersion, relaxed 32 placings, and has a work of separation of 0.65 J/m² for this one", "RbSmO₂ ends, before relaxing and in one cell of its face, in RbSmO, O at 0.5 Å, RbSmO at 2.8 Å", "CdSe ends, before relaxing and in one cell of its face, in Cd₂Se₂, Cd₂Se₂ at 2.2 Å", "the potential has no spin, and was given Y in place of Sm"], "other_endings": [], "bonding": "shortest distance across 2.18 Å (Cd–O, the film's atom first); contacts within 1.17 times their covalent radii and 0.7 Å of both atoms' shortest: Cd–O 1.8 per nm² at 2.18 Å, Se–Sm 3.6 per nm² at 3.29–3.30 Å, Se–Rb 3.6 per nm² at 3.53–3.73 Å", "structure": {"cell_A": [[7.144, 0.0, 0.0], [0.0, 7.701, 0.0], [0.0, 0.0, 53.76]], "symbols": "O Rb Sm O O Rb Sm O O Rb Sm O O Rb Sm O O Rb Sm O O Rb Sm O O Rb Sm O O Rb Sm O O Rb Sm O O Rb Sm O O Rb Sm O O Rb Sm O O Rb Sm O O Rb Sm O Cd Cd Se Se Cd Cd Se Se Cd Cd Se Se Cd Cd Se Se Cd Cd Se Se Cd Cd Se Se Cd Cd Se Se Cd Cd Se Se Cd Cd Se Se Cd Cd Se Se Cd Cd Se Se", "substrate_atoms": 56, "positions_from_the_learned_potential_A": [[1.78, 0.28, 7.25], [0.01, 5.52, 7.0], [7.14, 1.64, 7.49], [1.79, 3.22, 7.59], [7.14, 1.85, 9.64], [1.79, 7.12, 9.87], [1.78, 3.37, 9.85], [7.14, 4.83, 10.14], [1.79, 3.38, 12.17], [0.0, 1.07, 12.41], [0.0, 4.92, 12.41], [1.79, 6.47, 12.65], [3.57, 5.03, 14.78], [1.79, 2.73, 15.02], [1.79, 6.58, 15.02], [0.0, 0.43, 15.26], [1.79, 6.69, 17.39], [0.0, 4.39, 17.63], [0.0, 0.54, 17.63], [1.79, 2.08, 17.87], [3.58, 0.63, 19.89], [1.81, 6.09, 20.36], [1.78, 2.1, 20.18], [7.14, 3.65, 20.4], [1.7, 2.3, 22.38], [0.18, 0.17, 23.45], [7.07, 3.8, 22.57], [1.89, 5.17, 23.17], [5.35, 0.28, 7.25], [3.58, 5.52, 7.0], [3.57, 1.64, 7.49], [5.36, 3.22, 7.59], [3.57, 1.85, 9.64], [5.36, 7.12, 9.87], [5.36, 3.37, 9.85], [3.57, 4.83, 10.14], [5.36, 3.38, 12.17], [3.57, 1.07, 12.41], [3.57, 4.92, 12.41], [5.36, 6.47, 12.65], [7.14, 5.03, 14.78], [5.36, 2.73, 15.02], [5.36, 6.58, 15.02], [3.57, 0.43, 15.26], [5.36, 6.69, 17.39], [3.57, 4.39, 17.63], [3.57, 0.54, 17.63], [5.36, 2.08, 17.87], [7.14, 0.64, 19.87], [5.37, 6.05, 20.15], [5.36, 2.08, 20.17], [3.56, 3.57, 20.42], [5.43, 2.23, 22.48], [3.82, 7.49, 23.29], [3.61, 3.67, 22.61], [5.27, 5.12, 22.6], [5.37, 2.81, 46.07], [1.8, 4.52, 46.07], [2.94, 2.32, 46.76], [6.51, 5.01, 46.76], [5.7, 6.23, 44.59], [2.13, 1.09, 44.59], [3.0, 6.26, 44.51], [6.58, 1.07, 44.51], [5.7, 2.39, 42.37], [2.13, 4.94, 42.36], [3.02, 2.42, 42.43], [6.59, 4.91, 42.43], [5.73, 6.24, 40.29], [2.16, 1.1, 40.29], [3.06, 6.27, 40.29], [6.63, 1.06, 40.29], [5.73, 2.39, 38.17], [2.16, 4.95, 38.17], [3.06, 2.42, 38.17], [6.63, 4.91, 38.17], [5.73, 6.24, 36.05], [2.16, 1.1, 36.05], [3.06, 6.27, 36.05], [6.63, 1.06, 36.05], [5.73, 2.39, 33.93], [2.16, 4.95, 33.93], [3.06, 2.42, 33.93], [6.63, 4.91, 33.93], [5.73, 6.24, 31.81], [2.16, 1.1, 31.81], [3.06, 6.27, 31.81], [6.63, 1.06, 31.81], [5.73, 2.39, 29.75], [2.16, 5.01, 29.65], [3.06, 2.48, 29.7], [6.62, 4.9, 29.71], [5.6, 6.28, 27.72], [2.14, 1.12, 27.65], [2.94, 6.28, 27.41], [6.6, 1.05, 27.57], [5.36, 2.86, 26.18], [1.92, 4.86, 25.36], [2.95, 2.37, 25.45], [6.44, 5.07, 25.54]], "relaxed_positions_A": [[1.78, 0.28, 7.25], [0.01, 5.52, 7.0], [7.14, 1.64, 7.49], [1.79, 3.22, 7.59], [7.14, 1.85, 9.64], [1.79, 7.12, 9.87], [1.78, 3.37, 9.85], [7.14, 4.83, 10.14], [1.79, 3.38, 12.17], [0.0, 1.07, 12.41], [0.0, 4.92, 12.41], [1.79, 6.47, 12.65], [3.57, 5.03, 14.78], [1.79, 2.73, 15.02], [1.79, 6.58, 15.02], [0.0, 0.43, 15.26], [1.79, 6.69, 17.39], [0.0, 4.39, 17.63], [0.0, 0.54, 17.63], [1.79, 2.08, 17.87], [3.59, 0.64, 20.01], [1.81, 6.13, 20.36], [1.78, 2.15, 20.26], [7.15, 3.76, 20.48], [1.72, 2.36, 22.52], [0.08, 0.16, 23.4], [7.09, 3.93, 22.71], [1.89, 5.33, 23.4], [5.35, 0.28, 7.25], [3.58, 5.52, 7.0], [3.57, 1.64, 7.49], [5.36, 3.22, 7.59], [3.57, 1.85, 9.64], [5.36, 7.12, 9.87], [5.36, 3.37, 9.85], [3.57, 4.83, 10.14], [5.36, 3.38, 12.17], [3.57, 1.07, 12.41], [3.57, 4.92, 12.41], [5.36, 6.47, 12.65], [7.14, 5.03, 14.78], [5.36, 2.73, 15.02], [5.36, 6.58, 15.02], [3.57, 0.43, 15.26], [5.36, 6.69, 17.39], [3.57, 4.39, 17.63], [3.57, 0.54, 17.63], [5.36, 2.08, 17.87], [7.14, 0.64, 19.99], [5.35, 6.06, 20.16], [5.37, 2.13, 20.25], [3.57, 3.7, 20.51], [5.43, 2.33, 22.65], [3.71, 7.69, 23.26], [3.62, 3.83, 22.76], [5.3, 5.34, 22.69], [5.26, 2.85, 46.28], [1.69, 4.56, 46.28], [2.83, 2.36, 46.97], [6.4, 5.05, 46.97], [5.58, 6.27, 44.8], [2.02, 1.13, 44.8], [2.89, 6.3, 44.72], [6.47, 1.11, 44.72], [5.59, 2.43, 42.57], [2.01, 4.98, 42.57], [2.91, 2.46, 42.63], [6.48, 4.95, 42.63], [5.62, 6.28, 40.5], [2.05, 1.14, 40.5], [2.95, 6.31, 40.5], [6.52, 1.1, 40.5], [5.62, 2.43, 38.38], [2.05, 4.99, 38.38], [2.95, 2.46, 38.38], [6.52, 4.95, 38.38], [5.62, 6.28, 36.25], [2.05, 1.14, 36.25], [2.95, 6.31, 36.25], [6.52, 1.1, 36.25], [5.62, 2.43, 34.13], [2.05, 4.99, 34.13], [2.95, 2.46, 34.13], [6.52, 4.95, 34.13], [5.62, 6.28, 32.01], [2.05, 1.14, 32.01], [2.95, 6.31, 32.01], [6.52, 1.1, 32.01], [5.63, 2.43, 29.93], [2.05, 5.05, 29.83], [2.96, 2.52, 29.93], [6.53, 4.94, 29.93], [5.53, 6.29, 27.87], [2.07, 1.2, 27.81], [2.88, 6.35, 27.66], [6.53, 1.08, 27.81], [5.31, 2.85, 26.34], [1.89, 4.97, 25.55], [2.88, 2.45, 25.65], [6.39, 5.07, 25.74]], "largest_force_eV_per_A": 0.087}, "run_times": ["structure search with the learned potential PET-MAD and D3 (100 atoms): 121 s on 16 vCPUs (AMD EPYC).", "r²SCAN+rVV10 potentials and edges of a bulk crystal in our DFT code, 2 runs (4 atoms): 6 s each on 16 vCPUs (AMD EPYC, Intel Xeon).", "HSE06 band edges of a bulk crystal in our DFT code (4 atoms): 40 s on 16 vCPUs (AMD EPYC).", "HSE06 band edges of a bulk crystal in our DFT code (4 atoms): 26 s on 16 vCPUs (Intel Xeon).", "r²SCAN+rVV10 relaxation of a slab in our DFT code, 3 runs (44 to 100 atoms): 54 to 1,268 s each on 16 vCPUs (AMD EPYC, Intel Xeon).", "r²SCAN+rVV10 single point of a slab in our DFT code, 3 runs (44 to 100 atoms): 33 to 367 s each on 16 vCPUs (AMD EPYC, Intel Xeon)."]}